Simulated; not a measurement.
{"material": "Al3Li", "structure_type": "L12", "space_group": "Pm-3m (221)", "method": "Plane-wave PAW DFT, on a perfect, fully ordered crystal. r²SCAN, PBEsol and RPBE each relaxed it at 0 K within its space group, and searched its primitive cell for a lower electronic or magnetic state. Each keeps its own lattice. The main method is r²SCAN, whose lattice and moments any further method takes, with no such search. Spin–orbit coupling is left out unless it's named. The values are thermal means at 295 K over the interpolated bands' Fermi surface, of both spins. ρλ is the resistivity times the mean free path if every state has the same path, and at equal specularity and reflection a lower one usually means that walls and grain boundaries cost less. Its mean is that of the mean conductivity. The ballistic conductance is per area of the named plane. Sheets are counted in the double-zone scheme where the space group sticks bands together. These values have no lab check of their own.", "conventional_cell_by_method": {"r²SCAN": {"a_A": 4.0009}, "PBEsol": {"a_A": 4.0003}, "RPBE": {"a_A": 4.0551}}, "primitive_cell_in_r²SCAN": {"vectors_A": [[4.0009, 0.0, 0.0], [0.0, 4.0009, 0.0], [0.0, 0.0, 4.0009]], "fractional_sites": [["Li", 0.0, 0.0, 0.0], ["Al", 0.5, 0.5, 0.0], ["Al", 0.5, 0.0, 0.5], ["Al", 0.0, 0.5, 0.5]]}, "by_method": {"r²SCAN": {"rho_lambda_1e-16_ohm_m2": 8.17, "ballistic_conductance_1e15_S_m2": {"(001)": 0.916, "(110)": 0.924, "(111)": 0.9, "mean over all planes": 0.918}, "area_of_both_spins_per_A2": 37.4, "mean_speed_1e5_m_s": 13.0, "states_per_eV_and_atom": 0.299}, "PBEsol": {"rho_lambda_1e-16_ohm_m2": 7.97, "ballistic_conductance_1e15_S_m2": {"(001)": 0.937, "(110)": 0.948, "(111)": 0.922, "mean over all planes": 0.941}, "area_of_both_spins_per_A2": 38.4, "mean_speed_1e5_m_s": 12.4, "states_per_eV_and_atom": 0.321}, "RPBE": {"rho_lambda_1e-16_ohm_m2": 8.17, "ballistic_conductance_1e15_S_m2": {"(001)": 0.913, "(110)": 0.925, "(111)": 0.899, "mean over all planes": 0.918}, "area_of_both_spins_per_A2": 37.4, "mean_speed_1e5_m_s": 12.3, "states_per_eV_and_atom": 0.326}, "r²SCAN with spin–orbit coupling": {"rho_lambda_1e-16_ohm_m2": 8.16, "ballistic_conductance_1e15_S_m2": {"(001)": 0.917, "(110)": 0.925, "(111)": 0.901, "mean over all planes": 0.919}, "area_of_both_spins_per_A2": 37.5, "mean_speed_1e5_m_s": 13.0, "states_per_eV_and_atom": 0.299}, "LAK": {"rho_lambda_1e-16_ohm_m2": 8.34, "ballistic_conductance_1e15_S_m2": {"(001)": 0.897, "(110)": 0.905, "(111)": 0.88, "mean over all planes": 0.899}, "area_of_both_spins_per_A2": 36.7, "mean_speed_1e5_m_s": 13.2, "states_per_eV_and_atom": 0.288}, "TASK": {"rho_lambda_1e-16_ohm_m2": 8.71, "ballistic_conductance_1e15_S_m2": {"(001)": 0.86, "(110)": 0.865, "(111)": 0.843, "mean over all planes": 0.861}, "area_of_both_spins_per_A2": 35.1, "mean_speed_1e5_m_s": 13.8, "states_per_eV_and_atom": 0.265}, "HSE06": {"rho_lambda_1e-16_ohm_m2": 8.26, "ballistic_conductance_1e15_S_m2": {"(001)": 0.903, "(110)": 0.915, "(111)": 0.888, "mean over all planes": 0.908}, "area_of_both_spins_per_A2": 37.0, "mean_speed_1e5_m_s": 14.1, "states_per_eV_and_atom": 0.273}}, "mean_rho_lambda": {"range_across_methods_as_percent_of_their_mean": 9.0, "over_copper's_in_the_same_functional": {"r²SCAN": 1.24, "PBEsol": 1.22, "RPBE": 1.18, "r²SCAN with spin–orbit coupling": 1.24, "LAK": 1.27, "TASK": 1.33, "HSE06": 1.25}}, "sheets_in_r²SCAN_at_0_K_with_at_least_1_percent_of_the_area": [{"copies": 1, "form": "open", "percent_of_the_area": 30.0, "mean_speed_1e5_m_s": 14.0}, {"copies": 1, "form": "closed, around electrons", "percent_of_the_area": 29.0, "mean_speed_1e5_m_s": 12.4}, {"copies": 1, "form": "closed, around electrons", "percent_of_the_area": 13.0, "mean_speed_1e5_m_s": 15.1}, {"copies": 3, "form": "closed, around holes", "percent_of_the_area": 21.0, "mean_speed_1e5_m_s": 12.4}, {"copies": 1, "form": "closed, around electrons", "percent_of_the_area": 6.2, "mean_speed_1e5_m_s": 8.49}, {"copies": 1, "form": "closed, around electrons", "percent_of_the_area": 1.2, "mean_speed_1e5_m_s": 11.1}], "percent_of_the_projected_states_within_0.1_eV_of_the_Fermi_level_in_r²SCAN": {"Li s": 2, "Li p": 2, "Al s": 23, "Al p": 70, "Al d": 3}, "run_times": ["r²SCAN relaxation of the crystal, with a search for lower electronic states, in the DFT code (4 atoms): 13 s on 16 vCPUs (AMD EPYC).", "PBEsol relaxation of the crystal, with a search for lower electronic states, in the DFT code (4 atoms): 14 s on 32 vCPUs (AMD EPYC).", "RPBE relaxation of the crystal, with a search for lower electronic states, in the DFT code (4 atoms): 18 s on 32 vCPUs (AMD EPYC).", "r²SCAN Fermi surface, in the DFT code (4 atoms): 9 s on 16 vCPUs (Intel Xeon).", "PBEsol Fermi surface, in the DFT code (4 atoms): 9 s on 16 vCPUs (Intel Xeon).", "RPBE Fermi surface, in the DFT code (4 atoms): 7 s on 16 vCPUs (AMD EPYC).", "r²SCAN with spin–orbit coupling Fermi surface, in the DFT code (4 atoms): 9 s on 16 vCPUs (AMD EPYC).", "LAK Fermi surface, in the DFT code (4 atoms): 10 s on 16 vCPUs (AMD EPYC).", "TASK Fermi surface, in the DFT code (4 atoms): 6 s on 16 vCPUs (AMD EPYC).", "HSE06 Fermi surface, in the DFT code (4 atoms): 11 s on 16 vCPUs (AMD EPYC)."]}